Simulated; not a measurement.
{"reaction": "SiI3CH3 + HI → SiI4 + CH4", "what": "Protolysis in the gas: the I of HI takes the place of CH3 on Si, and that leaves with its H.", "about": "One reaction of two uncharged molecules in the gas. The first is a precursor for atomic layer or chemical vapour deposition, a fragment of one or the product of its earlier exchanges, and the other a co-reactant, etchant, by-product or radical that it may meet. Such reactions run where doses overlap, and are only analogues of those on a surface. The reaction was listed by rule, so the same pair may react faster in another way, and its molecules may never have been made. Each is taken as a monomer, though some, such as BH3 and many of Al's, dimerise. Formulas show which atoms are joined, and no multiple bonds.", "method": {"program": "PySCF 2.15.1, in Gaussian basis sets with density fitting. Elements beyond Kr have scalar-relativistic core potentials, and lighter ones no relativity.", "search": "The learned potential OrbMol-v2 searched each molecule's shapes, conformers and spins. It sought the path from random guesses with the bonds half made, and by drawing the free molecules together, and followed each saddle down on both sides. Isomers of one complex are taken to interconvert freely.", "structures": "The lowest few forms of each molecule and the lowest path's saddles were relaxed in ωB97X-D3(BJ), in def2-TZVP with def2-SVP on C and H. So were that path's intermediates, and the reactants' complex and the deepest one where the potential binds them by over 34 kJ/mol, in one whole spin. That functional also gave the harmonic vibrations (by finite differences), the dipoles, the Mayer bond orders and the Hirshfeld charges, whose free atoms are spherical, spin-restricted Hartree–Fock ones.", "energies": "Single points on those structures in def2-TZVPD, with no counterpoise correction. ωB97M-V is the main method, and each molecule has the spin that is lowest in it. Open shells are unrestricted, and so is a singlet saddle, pair's complex or molecule with a partly filled d shell, where ωB97X-D3(BJ) finds that lower. Those states were tested for stability only in that functional, from which the others start. The d⁰ molecules of Cr, Ru and Os were tested too, unless a doubt says otherwise, but are taken as open shells only where all four functionals prefer that by 8 kJ/mol or more, since exact exchange favours it. Other singlet molecules are restricted and untested. r²SCAN has no exact exchange, and usually puts barriers too low. Spin–orbit coupling is left out, but for the levels of free O, OH and halogen atoms, which are from separate first-order PBE0 runs in our DFT code.", "CCSD(T)": "On restricted Hartree–Fock orbitals with a frozen core, in def2-TZVPP, plus MP2's change on going to def2-QZVPP. It isn't extrapolated to a complete basis. Transition metals' outer s and p shells, and the d shells of Ga to Br and In to I, are correlated in these valence bases with no counterpoise correction, which overbinds their saddles and complexes (by up to 26 kJ/mol, or 39%, in a few tests in MP2).", "thermal_terms": "Ideal gases at 1 bar, of rigid rotors with unscaled harmonic vibrations, each in one conformer. The entropy of modes under about 100 cm⁻¹ is damped by Grimme's formula. All the methods share these terms.", "rates": "Transition-state theory from the free reactants over each saddle, with Eckart's tunnelling. That is in series with their meeting, as hard spheres 5 Å across, and with the products' parting, by detailed balance with such a meeting (or for a single product, with its falling apart at kT/h). They're forward rates, in the limit of high pressure, with any complex in a steady state. An error of 10 kJ/mol changes one eightfold at 300 °C. The shared entropies' error can be tenfold too, and isn't in the spread."}, "known_errors": ["Against measurements on small molecules, ωB97M-V missed three of our five marks. Its reaction enthalpies are off by 7 kJ/mol on average (8%) in 27 cases with no transition metal, which passed, and by 20 (24%) in 14 with one, which missed. Its 16 rates of abstraction are off threefold on average, which passed. Its 12 other rates are off twentyfold, and their changes between like cases by 106%, which missed. The worst are its only two of transition metals: Ti(NMe2)4 with NH3 is ten million times too slow, for no known reason, and Fe(CO)4 with H2, which changes spin, 20,000 times too fast. Its 20 activation energies are off by 7 kJ/mol (42%), which missed. In that order CCSD(T), which lacks that Ti case, is off by 6%, 16%, elevenfold, eightfold and 21%. Four more cases have no calculated rate. Nearly all the rates are of silanes and germanes, and none is of Mo, W, Ru, Rh or Ir, nor of an exchange between centres, a silylation, an addition to an oxo or a transfer of O.", "In 47 random cases with a rate, most of them small, a separate search from other random starts gave one over ten times higher in 1 (2%), by 300,000 times, and over ten times lower in 2.", "DFT refines only the potential's lowest saddle for a stage, unless that fails. "], "molecules": {"SiI3CH3": {"spin": "singlet", "reacting_bonds": ["Si–C 1.85 Å, order 1.20"], "charges_e": ["Si +0.23"], "dipole_D": 1.63, "symmetry_number": 3}, "HI": {"spin": "singlet", "reacting_bonds": ["H–I 1.61 Å, order 0.99"], "dipole_D": 0.51, "symmetry_number": 1}, "SiI4": {"spin": "singlet", "reacting_bonds": ["Si–I 2.40 Å, order 1.23"], "charges_e": ["Si +0.15"], "dipole_D": 0.0, "symmetry_number": 12}, "CH4": {"spin": "singlet", "reacting_bonds": ["H–C 1.10 Å, order 1.00"], "dipole_D": 0.0, "symmetry_number": 12}}, "reaction_enthalpy_at_298_K_kJ_mol": {"ωB97M-V": -53.6, "PW6B95-D3(BJ)": -65.5, "PBE0-D3(BJ)": -60.5, "r²SCAN-D4": -58.4, "CCSD(T)": -57.6, "range": "11.9 kJ/mol, 20% of their mean size", "signs": "agree"}, "of_which_zero_point_kJ_mol": 8.0, "reaction_entropy_at_298_K_J_mol_K": -22.5, "ωB97M-V_reaction_free_energy_at_1_bar_kJ_mol": {"100 °C": -44.7, "200 °C": -41.5, "300 °C": -38.0, "400 °C": -34.2}, "paths": [{"whole_spin": "singlet", "tries": 192, "path": "The lowest found. A lower one may exist.", "stages": [{"saddle_between": "the reactants' complex and the products' complex, by descents in DFT", "imaginary_mode_cm-1": "513i", "enthalpy_over_the_free_reactants_at_298_K_kJ_mol": {"ωB97M-V": 218.3, "PW6B95-D3(BJ)": 200.8, "PBE0-D3(BJ)": 192.9, "r²SCAN-D4": 200.7, "CCSD(T)": 218.5, "range": "25.6 kJ/mol, 12% of their mean size", "signs": "agree"}, "of_which_zero_point_kJ_mol": 3.6, "entropy_at_298_K_J_mol_K": -150.6, "parting": ["Si–C 2.12 Å, order 0.65", "H–I 2.09 Å, order 0.34"], "forming": ["Si–I 2.96 Å, order 0.52", "H–C 1.25 Å, order 0.47"], "other_bonds_between_the_two": ["Si–H 1.79 Å, order 0.20"], "charge_on_the_first_reactants_atoms_e": 0.23, "structure_Å": "C 0.00 0.00 0.00; H -1.02 0.03 0.39; H 0.38 -1.02 -0.15; H 0.01 0.52 -0.98; Si 0.92 0.26 1.90; I -0.10 1.89 3.31; I -0.26 -1.76 2.73; I 3.17 -0.55 2.05; I 2.09 2.56 0.45; H 0.79 0.94 0.24"}]}], "rates": {"°C": [100, 200, 300, 400], "log10_rate_constant_cm3_per_molecule_and_s": {"ωB97M-V": [-44.8, -38.3, -34.0, -30.9], "PW6B95-D3(BJ)": [-42.4, -36.3, -32.4, -29.6], "PBE0-D3(BJ)": [-41.3, -35.5, -31.7, -29.0], "r²SCAN-D4": [-42.4, -36.3, -32.4, -29.6], "CCSD(T)": [-44.9, -38.3, -34.0, -31.0], "range": [3.6, 2.8, 2.3, 2.0]}, "ωB97M-V_log10_chance_per_collision": [-35.2, -28.7, -24.4, -21.4], "ωB97M-V_limited_at_300_°C_by": "a saddle", "ωB97M-V_tunnelling_factor_at_the_highest_saddle": [1.2, 1.1, 1.1, 1.1]}, "run_times": ["search over shapes, conformers and spins, with the learned potential OrbMol-v2, 4 runs (2 to 8 atoms): 7 to 14 s each on 4 vCPUs (AMD EPYC, Intel Xeon).", "ωB97X-D3(BJ) relaxations and vibrations, and single points in four functionals, in PySCF, 2 runs (5 to 8 atoms): 317 to 327 s each on 8 vCPUs (AMD EPYC).", "ωB97X-D3(BJ) relaxations and vibrations, and single points in four functionals, in PySCF, 2 runs (2 to 5 atoms): 11 to 15 s each on 4 vCPUs (AMD EPYC).", "search for a reaction's path, with the learned potential OrbMol-v2, 2 runs (10 atoms): 228 to 232 s each on 16 vCPUs (AMD EPYC, Intel Xeon).", "ωB97X-D3(BJ) saddle search and vibrations, and single points in four functionals, in PySCF (10 atoms): 3,398 s on 8 vCPUs (AMD EPYC).", "CCSD(T) in a triple-zeta basis, and MP2 in that and a quadruple-zeta one, in PySCF (10 atoms): 4,891 s on 32 vCPUs (AMD EPYC).", "CCSD(T) in a triple-zeta basis, and MP2 in that and a quadruple-zeta one, in PySCF, 2 runs (5 to 8 atoms): 1,000 to 1,017 s each on 16 vCPUs (AMD EPYC).", "CCSD(T) in a triple-zeta basis, and MP2 in that and a quadruple-zeta one, in PySCF, 2 runs (2 to 5 atoms): 5 to 7 s each on 4 vCPUs (AMD EPYC)."]}